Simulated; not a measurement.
{"formula": "Y5Sb4Te", "space_group": "I4/m", "property": "Bader charges", "method": {"name": "r²SCAN+rVV10, with Bader's analysis of the density", "program": "our DFT code", "known_error": "In our tests on over 100 crystals, our DFT code's and VASP's mean charges of an element differed by 0.01 e in the median, and by about 0.3 e at most, in perchlorates, where our DFT code's match a calculation with all the electrons."}, "notes": ["A Bader charge is not an oxidation state: in a salt it's usually smaller, and in an alloy it also counts how the atoms share the space.", "Our own script averages the atoms' charges, and gives any maximum of the density on a bond between two like atoms of a non-metal or metalloid to those atoms.", "Electrons between the atoms, as in an electride, count as an atom's unless the density has a maximum there.", "The values leave out spin–orbit coupling."], "values": {"mean_charges_e": {"Y": 1.73, "Sb": -1.8, "Te": -1.45}, "mean_basin_volumes_Å3": {"Y": 16.9, "Sb": 42.2, "Te": 41.0}}, "structure": {"cell": {"a": 9.766, "c": 6.171}, "sites": [["Y", "2a", 0, 0, 0], ["Y", "8h", 0.194, 0.3985, 0], ["Sb", "8h", 0.1018, 0.7017, 0], ["Te", "2b", 0, 0, 0.5]], "relaxed_in": "r²SCAN+rVV10", "starting_structure": "a guess, made by putting other elements into another crystal's structure, and relaxing or resizing it with learned potentials"}, "ground_state": {"method": "r²SCAN+rVV10", "program": "our DFT code", "energy_above_hull_meV_per_atom": 0, "magnetic_order": "none"}, "run_times": {"this_property": ["Our DFT code, r²SCAN+rVV10 single point with Bader charges (10 atoms, 320 k-points): 13 s on 16 vCPUs (AMD EPYC)."]}}